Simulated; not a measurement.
{"property": "energy of slip along a plane", "host": "Cu3Au", "host_structure": "L1₂", "slip": "slip by 1/6[1 1 -2] on (1 1 1)", "condition": "−3% of normal strain", "series": ["The slip by 1/6[1 1 -2] on (1 1 1) in L1₂ Cu3Au, by normal strain"], "definition": "It's the generalised stacking-fault energy: the excess over the perfect crystal, for each unit of area, as the crystal above a plane slips on that below. Its highest value is the unstable fault energy, and isn't a dislocation's Peierls barrier. On the straight path the atoms and the cell relax only along the normal. No atom relaxes along the vector, and the plane keeps its smallest cell, so a lower route may exist. Where the plane has unlike gaps between its layers of atoms, the curve is for one of them, which the structure shows. The strain lies along the normal, with the plane's lattice held. Every functional's energy is at r²SCAN's constant normal stress, and counts the work done against that, which is most of the strain's effect, so their agreement on it says little.", "method": "r²SCAN, with plane waves and PAW, in a leaning periodic cell of 44 atoms with no vacuum, and one slip plane in its 23 Å. The learned potential PET-MAD mapped 77 shifts, up to 0.5 Å to either side of the straight path, in the unstrained neutral crystal. It found no route over 4% lower, and r²SCAN's top fell by under 2% when it was shaken and freed sideways. The plane waves faded out smoothly about a cutoff of 450 eV, with Gaussian smearing of 0.2 eV, and energies are taken to zero width. It was relaxed on 6×6×1 (generalised) k-points, and its energy is on 11×11×2 (generalised). The DFT code's search for lower electronic states ran on each final structure, on the coarser mesh, and included magnetic ones. PBEsol, RPBE and LDA repeated the highest points and the end as single points on r²SCAN's structures, at 360, 360 and 360 eV. The structures were scaled by 0.994 for PBEsol, 1.024 for RPBE and 0.983 for LDA, which brings the pure host to that functional's own volume. There is no spin–orbit coupling, and no vibration or temperature. Neighbours are listed out to 3.22 Å, or to 1.22 times the nearest one's distance if that is more.", "known_errors": "The energy of slip hasn't been checked against measurements. Cells half as long again moved six curves' tops by 0.3% on average. A search on a wider grid, with about four times the points, found no lower unbroken path for any of 20 curves drawn at random. The effect of strain or of carriers hasn't been checked against measurements.", "geometry_r2SCAN": {"vector_in_the_printed_cells_ang": [-1.32, -0.762, 0.0], "its_length_ang": 1.524, "gap_between_the_atomic_planes_ang": 2.091}, "straight_path": {"highest_energy_mJ_per_m2": {"r2SCAN": 258, "PBEsol": 262, "RPBE": 224, "LDA": 274}, "agreement": "The methods agree on the sign. They span 50, or 20% of their mean size.", "its_share_of_the_vector": 0.6, "steepest_slope_r2SCAN_GPa": 4.47, "curve_r2SCAN": {"share_of_the_vector": [0.1, 0.2, 0.3, 0.4, 0.5, 0.6, 0.7, 0.8, 0.9, 1.0], "energy_mJ_per_m2": [26.8, 86.2, 153, 210, 246, 258, 248, 226, 207, 213], "restoring_stress_GPa": [3.08, 4.38, 4.22, 3.14, 1.6, 0.07, -1.1, -1.51, -0.68, 1.71], "expansion_along_the_normal_ang": [0.01, 0.02, 0.04, 0.06, 0.07, 0.07, 0.07, 0.06, 0.05, 0.05], "shortest_distance_across_the_plane_ang": ["Cu–Cu 2.54", "Cu–Cu 2.52", "Cu–Cu 2.51", "Cu–Cu 2.50", "Cu–Cu 2.50", "Cu–Cu 2.50", "Cu–Cu 2.51", "Cu–Cu 2.51", "Cu–Cu 2.53", "Cu–Cu 2.54"]}, "at_the_highest_point_r2SCAN": {"on_the_coarser_mesh_mJ_per_m2": 288, "nearest_inequivalent_atoms": [{"element": "Cu", "height_ang": 1.0, "neighbours_ang": "2 Cu at 2.504, 2 Cu at 2.635, 3 Au at 2.642, 4 Cu at 2.642, 1 Cu at 2.946, 1 Au at 3.211", "bader_charge_e": 0.15}, {"element": "Au", "height_ang": 1.06, "neighbours_ang": "2 Cu at 2.553, 2 Cu at 2.588, 1 Cu at 2.598, 6 Cu at 2.640, 1 Au at 3.027, 1 Cu at 3.211", "bader_charge_e": -0.55}, {"element": "Cu", "height_ang": 1.09, "neighbours_ang": "1 Cu at 2.504, 1 Au at 2.553, 1 Cu at 2.561, 1 Au at 2.570, 1 Cu at 2.571, 2 Au at 2.640, 4 Cu at 2.641, 1 Cu at 3.074", "bader_charge_e": 0.19}, {"element": "Cu", "height_ang": 3.15, "neighbours_ang": "1 Cu at 2.561, 2 Au at 2.590, 2 Cu at 2.593, 1 Cu at 2.635, 2 Au at 2.640, 4 Cu at 2.640", "bader_charge_e": 0.2}, {"element": "Cu", "height_ang": 3.16, "neighbours_ang": "2 Cu at 2.571, 1 Au at 2.582, 2 Cu at 2.583, 1 Au at 2.598, 2 Au at 2.640, 4 Cu at 2.640", "bader_charge_e": 0.19}, {"element": "Au", "height_ang": 3.16, "neighbours_ang": "2 Cu at 2.570, 3 Cu at 2.584, 7 Cu at 2.640", "bader_charge_e": -0.57}], "cell_ang": [[5.281, 0.0, 0.0], [2.64, 4.573, 0.0], [-0.792, 2.591, 23.076]], "atoms_ang": ["Cu 3.960 3.811 1.006", "Cu 5.281 1.524 1.006", "Cu 6.601 3.811 1.006", "Au 2.640 1.524 1.006", "Cu 3.960 0.762 3.098", "Cu 2.640 3.049 3.098", "Cu 1.320 0.762 3.098", "Au 5.281 3.049 3.098", "Cu 1.320 2.287 5.190", "Cu 5.281 4.573 5.190", "Cu 3.960 2.287 5.191", "Au 2.640 4.573 5.191", "Cu 3.960 3.811 7.287", "Cu 5.281 1.524 7.287", "Cu 6.601 3.811 7.275", "Au 2.640 1.524 7.277", "Cu 6.601 5.335 9.346", "Cu 2.640 3.049 9.346", "Cu 3.960 5.335 9.437", "Au 5.281 3.049 9.379", "Cu 0.528 1.829 11.559", "Cu 4.488 4.116 11.559", "Cu 3.168 1.829 11.468", "Au 1.848 4.116 11.525", "Cu 3.168 3.354 13.617", "Cu 7.129 5.640 13.617", "Cu 5.809 3.354 13.629", "Au 4.488 5.640 13.627", "Cu 5.809 4.878 15.715", "Cu 1.848 2.591 15.715", "Cu 3.168 4.878 15.713", "Au 4.488 2.591 15.714", "Cu 3.168 6.402 17.806", "Cu 4.488 4.116 17.806", "Cu 5.809 6.402 17.806", "Au 1.848 4.116 17.806", "Cu 3.168 3.354 19.898", "Cu 1.848 5.640 19.898", "Cu 0.528 3.354 19.898", "Au 4.488 5.640 19.898", "Cu 5.809 4.878 21.990", "Cu 1.848 2.591 21.990", "Cu 3.168 4.878 21.990", "Au 4.488 2.591 21.990"]}}, "straight_path's_end": "It still bears a restoring stress of +1.7 GPa in r²SCAN, so it isn't at a minimum, and its energy would fall if it relaxed along the vector.", "energy_at_the_straight_path's_end_mJ_per_m2": {"r2SCAN": 213, "PBEsol": 207, "RPBE": 170, "LDA": 226}, "perfect_crystal_r2SCAN": {"space_group": "Pm-3m (221)", "unstrained_cell_to_which_the_indices_refer": {"a_ang": 3.734, "b_ang": 3.734, "c_ang": 3.734, "alpha": 90.0, "beta": 90.0, "gamma": 90.0}, "bulk_modulus_at_fixed_shape_and_sites_GPa": 161, "stress_xx_yy_zz_GPa_tension_positive": [-3.9, -3.9, -8.8], "atoms": [{"element": "Cu", "neighbours_ang": "2 Au at 2.588, 4 Cu at 2.588, 2 Au at 2.640, 4 Cu at 2.640", "bader_charge_e": 0.19}, {"element": "Au", "neighbours_ang": "6 Cu at 2.588, 6 Cu at 2.640", "bader_charge_e": -0.57}]}, "run_times": ["r²SCAN relaxation of the perfect crystal, in the DFT code (4 atoms): 24 s on 8 vCPUs (AMD EPYC).", "a search of paths of slip on the learned potential PET-MAD (24 atoms): 32 s on 16 vCPUs (AMD EPYC).", "r²SCAN single points of the perfect crystal, in the DFT code (44 atoms): 352 s on 8 vCPUs (AMD EPYC).", "r²SCAN relaxations and single points along a slip, in the DFT code, 11 runs (44 atoms): 333 to 1,115 s each on 16 vCPUs (AMD EPYC, Intel Xeon, Intel Xeon 6975P-C).", "PBEsol search for the perfect crystal's volume, in the DFT code (4 atoms): 5 s on 8 vCPUs (AMD EPYC).", "PBEsol single points on r²SCAN's structures, in the DFT code (44 atoms): 549 s on 16 vCPUs (Intel Xeon 6975P-C).", "RPBE search for the perfect crystal's volume, in the DFT code (4 atoms): 9 s on 8 vCPUs (AMD EPYC).", "RPBE single points on r²SCAN's structures, in the DFT code (44 atoms): 576 s on 16 vCPUs (AMD EPYC 9755).", "LDA search for the perfect crystal's volume, in the DFT code (4 atoms): 6 s on 8 vCPUs (AMD EPYC).", "LDA single points on r²SCAN's structures, in the DFT code (44 atoms): 614 s on 16 vCPUs (AMD EPYC 9755)."]}